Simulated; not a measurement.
{"formula": "HfNi6Al6", "space_group": "Immm", "property": "Bader charges", "method": {"name": "r²SCAN, with Bader's analysis of the density", "program": "our DFT code", "known_error": "In our tests on over 100 crystals, our DFT code's and VASP's mean charges of an element differed by 0.01 e in the median, and by about 0.3 e at most, in perchlorates, where our DFT code's match a calculation with all the electrons."}, "notes": ["Sites are numbered by element in the order of the structure's list, and are given only where an element's atoms differ by 0.05 e or more.", "A Bader charge is not an oxidation state: in a salt it's usually smaller, and in an alloy it also counts how the atoms share the space.", "Our own script averages the atoms' charges, and gives any maximum of the density on a bond between two like atoms of a non-metal or metalloid to those atoms.", "Electrons between the atoms, as in an electride, count as an atom's unless the density has a maximum there.", "The values leave out spin–orbit coupling."], "caution": "The crystal's structure or ground state is in some doubt; see the notes after the results.", "values": {"mean_charges_e": {"Hf": 1.44, "Ni": -1.6, "Al": 1.36}, "charges_of_unlike_sites_e": {"Ni1": -1.46, "Ni2": -1.67, "Al1": 1.13, "Al2": 1.44, "Al3": 1.52}, "mean_basin_volumes_Å3": {"Hf": 14.6, "Ni": 16.9, "Al": 8.5}}, "structure": {"cell": {"a": 4.851, "b": 8.174, "c": 8.445}, "sites": [["Hf", "2a", 0, 0, 0], ["Ni", "4h", 0, 0.2671, 0.5], ["Ni", "8k", 0.25, 0.25, 0.25], ["Al", "4g", 0, 0.3374, 0], ["Al", "4i", 0, 0, 0.3447], ["Al", "4j", 0.5, 0, 0.1878]], "relaxed_in": "r²SCAN", "starting_structure": "a guess, made by putting other elements into another crystal's structure, and relaxing or resizing it with learned potentials"}, "ground_state": {"method": "r²SCAN", "program": "our DFT code", "energy_above_hull_meV_per_atom": 86, "magnetic_order": "ferromagnetic", "kind_of_order_is_decided_in_this_method": false}, "notes_on_the_results": {"notes": ["The remaining notes are on the crystal's structure and ground state.", "The magnetic order is undecided, since the lowest states are too close to rank with confidence. DFT often gives a metal weak moments that the real one lacks, so this one's may not be real."]}, "run_times": {"this_property": ["Our DFT code, r²SCAN single point with Bader charges (13 atoms, 540 k-points, spin-polarised): 37 s on 16 vCPUs (AMD EPYC)."]}}